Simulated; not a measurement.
{"reaction": "Ir(Me-amd)(CO)2 + CH3OH → IrH(Me-amd)(CH3O)(CO)2", "what": "Oxidative addition in the gas: the metal inserts into the O–H bond of CH3OH.", "abbreviations": {"Me-amd": "N,N'-dimethylacetamidinate, C4H9N2"}, "about": "One reaction of two uncharged molecules in the gas. The first is a precursor for atomic layer or chemical vapour deposition, a fragment of one or the product of its earlier exchanges, and the other a co-reactant, etchant, by-product or radical that it may meet. Such reactions run where doses overlap, and are only analogues of those on a surface. The reaction was listed by rule, so the same pair may react faster in another way, and its molecules may never have been made. Each is taken as a monomer, though some, such as BH3 and many of Al's, dimerise. Formulas show which atoms are joined, and no multiple bonds.", "method": {"program": "PySCF 2.15.1, in Gaussian basis sets with density fitting. Elements beyond Kr have scalar-relativistic core potentials, and lighter ones no relativity.", "search": "The learned potential OrbMol-v2 searched each molecule's shapes, conformers and spins. It sought the path from random guesses with the bonds half made, and by drawing the free molecules together, and followed each saddle down on both sides. Isomers of one complex are taken to interconvert freely.", "structures": "The lowest few forms of each molecule and the lowest path's saddles were relaxed in ωB97X-D3(BJ), in def2-TZVP with def2-SVP on C and H. So were that path's intermediates, and the reactants' complex and the deepest one where the potential binds them by over 34 kJ/mol, in one whole spin. That functional also gave the harmonic vibrations (by finite differences), the dipoles, the Mayer bond orders and the Hirshfeld charges, whose free atoms are spherical, spin-restricted Hartree–Fock ones.", "energies": "Single points on those structures in def2-TZVPD, with no counterpoise correction. ωB97M-V is the main method, and each molecule has the spin that is lowest in it. Open shells are unrestricted, and so is a singlet saddle, pair's complex or molecule with a partly filled d shell, where ωB97X-D3(BJ) finds that lower. Those states were tested for stability only in that functional, from which the others start. The d⁰ molecules of Cr, Ru and Os were tested too, unless a doubt says otherwise, but are taken as open shells only where all four functionals prefer that by 8 kJ/mol or more, since exact exchange favours it. Other singlet molecules are restricted and untested. r²SCAN has no exact exchange, and usually puts barriers too low. Spin–orbit coupling is left out, but for the levels of free O, OH and halogen atoms, which are from separate first-order PBE0 runs in our DFT code.", "thermal_terms": "Ideal gases at 1 bar, of rigid rotors with unscaled harmonic vibrations, each in one conformer. The entropy of modes under about 100 cm⁻¹ is damped by Grimme's formula. All the methods share these terms.", "rates": "Transition-state theory from the free reactants over each saddle, with Eckart's tunnelling. That is in series with their meeting, as hard spheres 5 Å across, and with the products' parting, by detailed balance with such a meeting (or for a single product, with its falling apart at kT/h). They're forward rates, in the limit of high pressure, with any complex in a steady state. An error of 10 kJ/mol changes one eightfold at 300 °C. The shared entropies' error can be tenfold too, and isn't in the spread."}, "known_errors": ["Against measurements on small molecules, ωB97M-V missed three of our five marks. Its reaction enthalpies are off by 7 kJ/mol on average (8%) in 27 cases with no transition metal, which passed, and by 20 (24%) in 14 with one, which missed. Its 16 rates of abstraction are off threefold on average, which passed. Its 12 other rates are off twentyfold, and their changes between like cases by 106%, which missed. The worst are its only two of transition metals: Ti(NMe2)4 with NH3 is ten million times too slow, for no known reason, and Fe(CO)4 with H2, which changes spin, 20,000 times too fast. Its 20 activation energies are off by 7 kJ/mol (42%), which missed. In that order CCSD(T), which lacks that Ti case, is off by 6%, 16%, elevenfold, eightfold and 21%. Four more cases have no calculated rate. Nearly all the rates are of silanes and germanes, and none is of Mo, W, Ru, Rh or Ir, nor of an exchange between centres, a silylation, an addition to an oxo or a transfer of O.", "In 47 random cases with a rate, most of them small, a separate search from other random starts gave one over ten times higher in 1 (2%), by 300,000 times, and over ten times lower in 2.", "DFT refines only the potential's lowest saddle for a stage, unless that fails. "], "molecules": {"Ir(Me-amd)(CO)2": {"spin": "singlet", "charges_e": ["Ir +0.06"], "dipole_D": 4.9, "symmetry_number": 1}, "CH3OH": {"spin": "singlet", "reacting_bonds": ["O–H 0.96 Å, order 0.98"], "charges_e": ["O -0.26"], "dipole_D": 1.78, "symmetry_number": 1}, "IrH(Me-amd)(CH3O)(CO)2": {"spin": "singlet", "reacting_bonds": ["Ir–O 2.01 Å, order 0.64", "Ir–H 1.60 Å, order 0.87"], "charges_e": ["Ir +0.26"], "dipole_D": 2.25, "symmetry_number": 1}}, "the_parted_bond_in_the_product": "O–H 2.60 Å, order 0.00", "reaction_enthalpy_at_298_K_kJ_mol": {"ωB97M-V": 11.6, "PW6B95-D3(BJ)": 26.6, "PBE0-D3(BJ)": 19.8, "r²SCAN-D4": -2.1, "range": "28.7 kJ/mol, 191% of their mean size", "signs": "differ"}, "of_which_zero_point_kJ_mol": 1.1, "reaction_entropy_at_298_K_J_mol_K": -182.1, "ωB97M-V_reaction_free_energy_at_1_bar_kJ_mol": {"100 °C": 79.5, "200 °C": 97.6, "300 °C": 115.4, "400 °C": 133.0}, "paths": [{"whole_spin": "singlet", "tries": 240, "path": "The lowest found. A lower one may exist.", "stages": [{"saddle_between": "the reactants' complex and the product, by descents on the potential, whose saddle is like this one", "imaginary_mode_cm-1": "1353i", "enthalpy_over_the_free_reactants_at_298_K_kJ_mol": {"ωB97M-V": 150.2, "PW6B95-D3(BJ)": 158.3, "PBE0-D3(BJ)": 147.1, "r²SCAN-D4": 121.4, "range": "36.9 kJ/mol, 26% of their mean size", "signs": "agree"}, "of_which_zero_point_kJ_mol": -6.4, "entropy_at_298_K_J_mol_K": -174.0, "parting": ["O–H 1.37 Å, order 0.35"], "forming": ["Ir–O 2.15 Å, order 0.43", "Ir–H 1.65 Å, order 0.60"], "charge_on_the_first_reactants_atoms_e": 0.11, "structure_Å": "Ir 0.00 0.00 0.00; C -0.99 -1.98 2.29; H -0.62 -2.68 3.06; H -1.60 -2.56 1.58; H -1.66 -1.25 2.79; N 0.09 -1.34 1.58; C 1.15 -0.79 2.18; C 1.51 -1.05 3.62; H 2.52 -0.69 3.85; H 1.44 -2.12 3.85; H 0.79 -0.52 4.27; N 1.78 0.03 1.37; C 2.91 0.84 1.74; H 3.32 1.32 0.84; H 2.65 1.64 2.45; H 3.73 0.24 2.19; C 0.03 -1.35 -1.26; O 0.01 -2.21 -2.02; C 0.02 1.30 -1.36; O 0.03 2.09 -2.19; C -1.07 2.60 1.24; H -0.05 3.03 1.21; H -1.58 2.86 0.29; H -1.63 3.07 2.06; O -1.02 1.20 1.46; H -1.52 0.48 0.41"}], "lowest_complexes_found": [{"what": "the reactants' complex", "enthalpy_over_the_free_reactants_at_298_K_kJ_mol": {"ωB97M-V": -26.8, "PW6B95-D3(BJ)": -23.8, "PBE0-D3(BJ)": -26.4, "r²SCAN-D4": -29.0, "range": "5.2 kJ/mol, 20% of their mean size", "signs": "agree"}, "entropy_at_298_K_J_mol_K": -142.3, "parting": ["O–H 0.97 Å, order 0.90"], "forming": ["Ir–O 3.37 Å, order 0.00", "Ir–H 2.45 Å, order 0.11"], "charge_on_the_first_reactants_atoms_e": 0.05}]}], "rates": {"°C": [100, 200, 300, 400], "log10_rate_constant_cm3_per_molecule_and_s": {"ωB97M-V": [-35.9, -31.5, -28.6, -26.5], "PW6B95-D3(BJ)": [-37.0, -32.4, -29.3, -27.1], "PBE0-D3(BJ)": [-35.5, -31.2, -28.3, -26.2], "r²SCAN-D4": [-31.9, -28.4, -26.0, -24.3], "range": [5.1, 4.0, 3.3, 2.8]}, "ωB97M-V_log10_chance_per_collision": [-26.5, -22.2, -19.3, -17.2], "ωB97M-V_limited_at_300_°C_by": "a saddle", "ωB97M-V_tunnelling_factor_at_the_highest_saddle": [4.3, 2.3, 1.7, 1.5]}, "doubts": ["A single product has to lose its energy in collisions, so at a reactor's low pressure the rate can be far lower, or the product may fall apart in another way.", "Some of these results are doubtful; see the notes after them."], "notes_on_the_results": {"doubts": ["In ωB97X-D3(BJ) IrH(Me-amd)(CH3O)(CO)2 has a singlet form at least 52 kJ/mol lower, in which a new N–H bond has formed and a ligand has left the Ir, so it may not last."]}, "run_times": ["search over shapes, conformers and spins, with the learned potential OrbMol-v2, 2 runs (6 to 20 atoms): 12 to 117 s each on 4 vCPUs (AMD EPYC).", "ωB97X-D3(BJ) relaxations and vibrations, and single points in four functionals, in PySCF, 2 runs (20 to 26 atoms): 1,633 to 4,333 s each on 16 vCPUs (AMD EPYC, Intel Xeon).", "ωB97X-D3(BJ) relaxations and vibrations, and single points in four functionals, in PySCF (6 atoms): 31 s on 4 vCPUs (AMD EPYC).", "search over shapes, conformers and spins, with the learned potential OrbMol-v2 (26 atoms): 276 s on 16 vCPUs (AMD EPYC).", "search for a reaction's path, with the learned potential OrbMol-v2, 3 runs (26 atoms): 770 to 1,381 s each on 16 vCPUs (AMD EPYC, Intel Xeon).", "ωB97X-D3(BJ) saddle search and vibrations, and single points in four functionals, in PySCF (26 atoms): 3,015 s on 16 vCPUs (Intel Xeon).", "ωB97X-D3(BJ) relaxation of a complex, its vibrations, and single points in four functionals, in PySCF (26 atoms): 3,091 s on 16 vCPUs (AMD EPYC)."]}